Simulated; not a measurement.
{"material": "P6₃/mmc Tl(0001) on Fdd2 PdF₄(100)", "family": "metals on semiconductors and insulators", "design": {"substrate": "PdF4", "film": "Tl", "fit": 1}, "method": "Our DFT code. r²SCAN+rVV10 with PAW at 480 eV and a dipole correction, on two stoichiometric slabs that meet at one interface, in vacuum. A metal's slab is about 12 Å thick, and another's about 18 to 22 Å, or less in the densest crystals. The learned potential PET-MAD, with D3, thins the strained film, relaxes each slab's far face, and searches the placings of a few stored endings. It moves a magnetic metal, and some other magnets, only as a whole, and those thin as a usual metal does. For up to three pairs of endings, DFT then relaxes up to 6 Å on each side of the interface, with the rest of the film rigid, and the same atoms of each slab alone. The values are those of the pair with the highest work of separation less the cost of its two cuts, which is the potential's less what the bare slabs gain in DFT. Band edges are the unstrained bulk crystals' in HSE06, plus spin–orbit shifts from r²SCAN in VASP where an element is as heavy as Cu (in a magnet, only with Se, Br, Te or I). They are lined up by the atoms' potentials in each slab's middle, and followed to the interface along any field there. Where a metal's carriers enter r²SCAN's own bands, they are read just behind the relaxed atoms. The crystals were relaxed once beforehand in VASP's r²SCAN+rVV10, and PET-MAD ranked their faces.", "check_against_measurements": {"summary": "The barriers were compared with published measurements on 249 pairs, whatever face was measured and with a pair's two barriers related by its measured gap, and were 0.45 eV off for electrons and 0.53 for holes (root mean square), with the largest misses on wide gaps. Their differences between two substrates under one metal beat predicting none, though for electrons only narrowly without the gaps of over 5 eV, but those between two metals on one substrate didn't: they were 0.44 eV off against 0.38, though 70% of those measured at 0.2 eV or more had the right sign. The works were compared with those of 62 pairs, mostly from liquid drops on ceramics or glass and then raised by 28% (the median by which the solid metals' calculated surface energies exceed their liquids' measured surface tensions), and were 0.76 J/m² too high on average, most of all on nitrides, SiC and diamond, and their differences were worse than predicting none (1.04 against 0.54 J/m²). The dipole is unchecked. Where two metals' barriers were calculated to differ by 0.65 eV or more, the measured difference was typically a third of that, so a ranking of metals is the calculation's, and may not hold in real contacts. The 25 electron barriers that were calculated at 0.6 eV or less, with 1.5 eV or more for holes, were 0.5 eV too low on average. About a fifth of the library was added after this comparison: most of its magnets, ordered alloys and semimetals, every crystal of over 24 atoms, and those with Pr, Nd or a noble gas. Eleven electron barriers with those metals, seven of them Cr's, were then 0.77 eV off, or 0.43 without Cr on BN, which was 2.2 eV too low. Three more were stopped unfinished.", "properties": {"electron barrier": {"bar": "missed, with an error in a change of substrate of 0.63 eV, against a bar of 0.40 and 1.31 for predicting no change", "least_change_taken_as_resolved": "0.65 eV"}, "hole barrier": {"bar": "missed, with an error in a change of substrate of 0.80 eV, against a bar of 0.40 and 1.71 for predicting no change", "least_change_taken_as_resolved": "0.8 eV"}}, "failed": {"a barrier's change between two metals on one substrate": "an error of 0.44 eV, against a bar of 0.40 and 0.38 for predicting no change", "work of separation": "an error in a change of 1.04 J/m², against a bar of 0.45 and 0.54 for predicting no change"}}, "known_limit": "Against measurements of liquid metals on crystals with a gap, this method's works of separation did worse than predicting no change. They are those of ideal, clean faces, and can be many times the measured ones, above all on diamond, SiC and nitrides.", "no_result": "In the learned potential PET-MAD the two crystals' atoms mix at once, so the search found no abrupt interface.", "run_times": ["HSE06 band edges of a bulk crystal in our DFT code (10 atoms): 19 s on 16 vCPUs (Intel Xeon).", "r²SCAN+rVV10 potentials and edges of a bulk crystal in our DFT code (10 atoms): 9 s on 16 vCPUs (AMD EPYC)."]}